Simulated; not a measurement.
{"formula": "Sr2AtO6H", "space_group": "P1", "property": "band gap", "method": {"name": "HSE06, without phonons or spin–orbit coupling, but for the values that name the coupling", "program": "dft", "known_error": "In our tests on 150 semiconductors to which it gave 1 to 4 eV, HSE06 missed the measured gap by 0.3 eV on average, and was up to about 1 eV too narrow in ionic ones."}, "notes": ["The change that spin–orbit coupling makes to the gap is from HSE06 made self-consistent with it.", "In our tests on 16 gaps under 4 eV, HSE06 with the coupling was 0.2 eV narrower than measured on average, and it can be 1 eV narrower in an ionic crystal.", "Coordinates of k are in the reciprocal axes of the conventional cell.", "The remaining notes are on the crystal's structure and ground state.", "Nearly all the compounds of At from which the hull is built are copies of like elements' compounds, so a missing competing phase is likelier than usual.", "Spin–orbit coupling, left out unless a result names it, is strong in At. In our r²SCAN tests it raised four astatides' formation energies by 0.2 eV per At atom, lowered KAtF₄'s by as much, and narrowed the astatides' gaps by up to 0.9 eV."], "structure": {"cell": {"a": 5.327, "b": 5.913, "c": 5.922, "alpha": 94.65, "beta": 114.7, "gamma": 116.71}, "sites": [["Sr", "1a", 0, 0, 0], ["Sr", "1a", 0.0453, 0.5734, 0.4699], ["At", "1a", 0.5291, 0.294, 0.7287], ["O", "1a", 0.0577, 0.1368, 0.4746], ["O", "1a", 0.4419, 1.0123, 0.3974], ["O", "1a", 0.4245, 0.9913, 0.8678], ["O", "1a", 0.6151, 0.5834, 0.5695], ["O", "1a", 0.6179, 0.5345, 0.0345], ["O", "1a", 0.9818, 0.3954, 0.8818], ["H", "1a", 0.6369, 1.0143, 0.4232]], "relaxed_in": "r²SCAN", "starting_structure": "a guess, made by putting other elements into another crystal's structure, with its cell estimated from like compounds, by learned potentials and a fit to DFT's volumes"}, "values": {"band_gap_eV": 2.9, "gap_type": "indirect", "valence_top_at": "zone-boundary point k = (0, 0.5, −0.5)", "conduction_bottom_at": "Γ", "least_direct_gap_eV": 3.02, "least_direct_gap_at": "Γ", "band_gap_with_spin_orbit_eV": 2.95, "least_direct_gap_with_spin_orbit_eV": 3.07}, "ground_state": {"method": "r²SCAN", "program": "dft", "energy_above_hull_meV_per_atom": 58, "band_gap_eV": 1.81, "band_gap_with_spin_orbit_eV": 1.85, "magnetic_order": "none"}, "run_times": {"this_property": ["HSE06 single point with band energies, 2 runs (10 atoms): 22 s (36 k-points, bands at 2 k-points) and 52 s (80 k-points, bands at 4 k-points) on 16 vCPUs (Intel Xeon).", "HSE06+SOC single point with band energies (10 atoms, 36 k-points, bands at 2 k-points): 4.1 min on 16 vCPUs (Intel Xeon).", "Together these used 85 vCPU-minutes."]}}